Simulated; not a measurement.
{"step": "CH3C* → CH3* + C*", "face": "IrSi(011)", "method": "r²SCAN+rVV10 single points in two plane-wave PAW programs, our DFT code and VASP 6.6.1 (at 600 eV, mostly on its GW or hard potentials, with real-space projectors and from a rough start in RPBE), on a saddle and the minima on its two sides, as rev-vdW-DF2 made them from a learned potential's path. They share the slab of 96 atoms, the k-mesh and the smearing. Both values are without spin, so that they can be compared. rev-vdW-DF2 found no moment at the saddle, though r²SCAN may have a lower, magnetic state. The minima needn't be the lowest states of the reactants and products, and a star marks what is adsorbed. This tests the programs, and says nothing of the functional's own error.", "bonded": {"before": "C to 2 Ir and 1 Si", "top": "C to 2 Ir and 2 Si; C to 1 Si", "after": "C to 2 Ir and 2 Si; C to 1 Si"}, "top_above_the_minimum_before_it_eV": {"our DFT code": 1.693, "VASP": 1.689, "difference": "0.004 eV, 0.2% of their mean size"}, "top_above_the_minimum_after_it_eV": {"our DFT code": 1.161, "VASP": 1.16, "difference": "0.001 eV, 0.1% of their mean size"}, "run_times": ["r²SCAN+rVV10 single point on a slab in our DFT code, with a search for lower electronic states, 3 runs (101 atoms): 129 to 244 s each on 16 vCPUs (AMD EPYC, Intel Xeon)."]}